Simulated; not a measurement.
{"material": "Fd-3m Y₂Ti₂O₇(110) on Pnma GeS(001)", "family": "junctions of semiconductors and insulators", "design": {"substrate": "GeS", "film": "Y2Ti2O7", "fit": 1}, "method": "One abrupt interface between two stoichiometric slabs in vacuum, at 0 K, with the film strained to the substrate. Indices are on the axes of each space group's standard setting. Each crystal was relaxed beforehand in r²SCAN+rVV10 in VASP. The learned potential PET-MAD ranked its faces and endings, and with D3 chose the arrangement, and but for magnetic metals and some other magnets set the film's thinning and inner displacements and each slab's far face, which DFT holds as they are. r²SCAN+rVV10 in our DFT code (PAW, 480 eV, dipole correction) relaxed up to 6 Å on each side of the interface, and the same atoms of each slab alone, for up to three pairs of endings. The values are those of the pair with the highest work of separation less the cost of its two cuts, which is the potential's less what the bare slabs gain in DFT. Band edges are those of the unstrained bulk crystals in HSE06, plus any spin–orbit shift from r²SCAN in VASP, lined up by the atoms' potentials in each slab's middle, and followed to the interface along any field there.", "check_against_measurements": {"summary": "The valence offsets were compared with published measurements on 103 pairs, whatever face was measured, and the conduction offsets on 40, many of them derived from measured gaps. They were 0.91 and 0.93 eV off (root mean square). Half of the valence offsets were within 0.38 eV, but 19 missed by over 1 eV, and the worst by 3.9 eV. Sorted afterwards, those with a face that is said to be made neutral by a partly filled plane, or with a warning of a field, did no better than predicting no change, and those with a gap of over 6 eV were about 1.2 eV off. The work and the dipole are unchecked. About a fifth of the library was added after this comparison: most of its magnets, ordered alloys and semimetals, every crystal of over 24 atoms, and those with Pr, Nd or a noble gas.", "properties": {"valence offset": {"bar": "missed, with a mean error in a change of 0.92 eV, against a bar of 0.35 and 1.76 for predicting no change", "least_change_taken_as_resolved": "0.95 eV"}, "conduction offset": {"bar": "missed, with a mean error in a change of 0.70 eV, against a bar of 0.35 and 1.42 for predicting no change", "least_change_taken_as_resolved": "0.95 eV"}}}, "known_limit": "Our DFT code often warns that a k-mesh, which is shifted off Γ, lacks the crystal's symmetry. For 107 bulk crystals with that warning, the HSE06 gaps were within 0.1 eV of VASP's. Its effect on the slabs is untested.", "warnings": ["Nothing tests how far the two crystals would react in time, or whether this interface could be grown. Other faces, endings or oxygen contents can give very different values."], "caution": "Some of these results are doubtful; see the notes after them.", "substrate": {"formula": "GeS", "space_group": "Pnma", "lattice_lengths_A": [10.519, 3.602, 4.409], "face": "(001)", "cells_in_the_ending": 1, "outer_planes_before_relaxing": "Ge, S₂ at 1.6 Å, Ge at 2.2 Å", "on_the_relaxed_bare_face": "each element's outermost atom lies at a depth of 0.0 Å for Ge and 1.2 Å for S", "hse06_gap_eV": 1.69, "r2scan_rvv10_gap_without_spin_orbit_coupling_eV": 1.3, "spin_orbit_coupling_included": true, "bare_ionisation_energy_eV": 5.13, "bare_electron_affinity_eV": 3.45}, "film": {"formula": "Y2Ti2O7", "space_group": "Fd-3m", "lattice_lengths_A": [10.079, 10.079, 10.079], "face": "(110)", "cells_in_the_ending": 1, "outer_planes_before_relaxing": "O₂, YTi at 0.3 Å, O₂ at 0.6 Å, Y₂Ti₂O₆ at 2.1 Å (the cut goes through a plane of O₄, and leaves it partly filled, with O₂)", "on_the_relaxed_bare_face": "each element's outermost atom lies at a depth of 0.0 Å for O, 0.3 Å for Ti and 0.4 Å for Y", "note": "The lattice lengths are the unstrained crystal's, and the bare levels the strained film's.", "hse06_gap_eV": 4.5, "r2scan_rvv10_gap_without_spin_orbit_coupling_eV": 3.29, "spin_orbit_coupling_included": true, "bare_ionisation_energy_eV": 7.15, "bare_electron_affinity_eV": 2.65}, "fit": "1 cell of Y₂Ti₂O₇(110) on 2 of GeS(001), with [1-10] along [010], in 75.8 Å² and 212 atoms; the film is strained by +4.4% and +1.1% in the plane and −1.7% along its normal", "values": {"valence_offset_eV": -3.58, "conduction_offset_eV": -0.77, "work_of_separation_J_per_m2": 0.56, "shortest_distance_across_A": 1.88, "interface_dipole_eV": -1.57, "alignment": "staggered (type II), with the lower conduction edge in Y₂Ti₂O₇ and the higher valence edge in GeS"}, "standard_errors": {}, "definitions": {"valence_offset_eV": "The film's valence edge less the substrate's.", "conduction_offset_eV": "The film's conduction edge less the substrate's.", "work_of_separation_J_per_m2": "The energy to part the interface into two relaxed slabs, with the film still strained.", "shortest_distance_across_A": "The shortest distance between an atom of the substrate and one of the film.", "interface_dipole_eV": "How far joining raises the film's levels against the substrate's, from where a common vacuum level puts them."}, "search": ["the learned potential PET-MAD, with D3's dispersion, relaxed 32 placings, and has a work of separation of 0.69 J/m² for this one", "GeS ends, before relaxing and in one cell of its face, in Ge, S₂ at 1.6 Å, Ge at 2.2 Å", "Y₂Ti₂O₇ ends, before relaxing and in one cell of its face, in O₂, YTi at 0.3 Å, O₂ at 0.6 Å, Y₂Ti₂O₆ at 2.1 Å (the cut goes through a plane of O₄, and leaves it partly filled, with O₂)"], "other_endings": [], "bonding": "shortest distance across 1.88 Å (O–Ge, the film's atom first); contacts within 1.17 times their covalent radii and 0.7 Å of both atoms' shortest: O–Ge 2.6 per nm² at 1.88 Å, Ti–S 1.3 per nm² at 2.57 Å, Y–S 1.3 per nm² at 2.71 Å", "structure": {"cell_A": [[7.204, 0.0, 0.0], [0.0, 10.519, 0.0], [0.0, 0.0, 60.48]], "symbols": "Ge S S Ge Ge S S Ge Ge S S Ge Ge S S Ge Ge S S Ge Ge S S Ge Ge S S Ge Ge S S Ge Ge S S Ge Ge S S Ge Ge S S Ge Ge S S Ge Ge S S Ge Ge S S Ge Ge S S Ge Ge S S Ge Ge S S Ge Ge S S Ge Ge S S Ge Ge S S Ge O O Y Ti O O Y Y Ti Ti O O O O O O O O O O Y Y Ti Ti O O O O Y Y Ti Ti O O O O O O O O O O Y Y Ti Ti O O O O Y Y Ti Ti O O O O O O O O O O Y Y Ti Ti O O O O Y Y Ti Ti O O O O O O O O O O Y Y Ti Ti O O O O Y Y Ti Ti O O O O O O O O O O Y Y Ti Ti O O O O Y Y Ti Ti O O O O O O O O Y Ti O O", "substrate_atoms": 80, "positions_from_the_learned_potential_A": [[2.71, 0.47, 7.64], [0.91, 1.48, 8.91], [2.7, 8.92, 8.92], [0.9, 3.92, 9.4], [0.9, 9.25, 10.52], [2.7, 3.63, 10.97], [0.9, 6.89, 11.1], [2.71, 1.26, 11.7], [2.7, 6.58, 12.69], [0.91, 1.61, 13.29], [2.7, 8.92, 13.4], [0.9, 3.96, 13.95], [0.9, 9.22, 14.99], [2.7, 3.66, 15.54], [0.9, 6.85, 15.6], [2.7, 1.3, 16.15], [2.7, 6.56, 17.2], [0.9, 1.59, 17.75], [2.7, 8.92, 17.81], [0.9, 3.96, 18.36], [0.9, 9.22, 19.4], [2.7, 3.66, 19.95], [0.9, 6.85, 20.01], [2.7, 1.3, 20.56], [2.7, 6.56, 21.61], [0.9, 1.59, 22.16], [2.7, 8.92, 22.22], [0.9, 3.96, 22.77], [0.9, 9.22, 23.81], [2.67, 3.68, 24.36], [0.98, 6.86, 24.43], [2.59, 1.34, 25.08], [2.81, 6.53, 26.06], [0.74, 1.62, 26.63], [2.89, 8.91, 26.64], [0.55, 3.87, 27.67], [1.15, 9.22, 28.24], [2.34, 3.22, 29.06], [1.29, 6.84, 28.91], [3.22, 7.34, 30.41], [6.31, 0.47, 7.64], [4.51, 1.48, 8.91], [6.31, 8.92, 8.92], [4.5, 3.92, 9.4], [4.5, 9.25, 10.52], [6.3, 3.63, 10.97], [4.5, 6.89, 11.1], [6.31, 1.26, 11.7], [6.31, 6.58, 12.69], [4.51, 1.61, 13.29], [6.3, 8.92, 13.4], [4.5, 3.96, 13.95], [4.5, 9.22, 14.99], [6.3, 3.66, 15.54], [4.5, 6.85, 15.6], [6.3, 1.3, 16.15], [6.3, 6.56, 17.2], [4.5, 1.59, 17.75], [6.3, 8.92, 17.81], [4.5, 3.96, 18.36], [4.5, 9.22, 19.4], [6.3, 3.66, 19.95], [4.5, 6.85, 20.01], [6.3, 1.3, 20.56], [6.3, 6.56, 21.61], [4.5, 1.59, 22.16], [6.3, 8.92, 22.22], [4.5, 3.96, 22.77], [4.5, 9.22, 23.81], [6.28, 3.68, 24.35], [4.58, 6.86, 24.45], [6.2, 1.34, 25.05], [6.43, 6.53, 26.05], [4.39, 1.62, 26.63], [6.53, 8.91, 26.64], [4.19, 3.86, 27.66], [4.74, 9.27, 28.2], [5.9, 3.39, 29.17], [4.88, 6.89, 28.79], [6.68, 7.43, 30.36], [0.13, 0.31, 52.84], [3.26, 0.32, 52.84], [5.31, 9.4, 52.49], [1.71, 9.86, 52.5], [3.13, 8.33, 52.3], [0.27, 8.32, 52.3], [3.48, 1.62, 50.87], [7.13, 1.61, 50.87], [3.42, 7.21, 50.84], [7.19, 7.2, 50.84], [5.3, 0.19, 50.84], [1.7, 2.84, 50.9], [1.71, 6.34, 50.95], [5.31, 7.52, 51.16], [1.7, 10.44, 50.8], [5.3, 3.16, 51.0], [3.26, 8.32, 49.41], [3.85, 5.57, 49.7], [6.76, 5.56, 49.73], [0.14, 8.31, 49.41], [1.7, 4.52, 49.55], [5.31, 9.74, 48.93], [1.7, 9.72, 48.97], [5.31, 4.2, 49.49], [0.24, 0.38, 48.79], [6.75, 3.0, 48.82], [3.87, 2.99, 48.82], [3.16, 0.38, 48.78], [7.06, 6.85, 47.37], [3.6, 6.8, 47.41], [7.13, 1.81, 47.37], [3.51, 1.8, 47.37], [1.71, 5.61, 47.49], [5.31, 8.21, 47.35], [5.3, 0.86, 47.36], [1.71, 2.44, 47.31], [5.32, 5.2, 47.43], [1.68, 8.77, 47.4], [6.78, 3.04, 45.96], [0.24, 0.41, 45.96], [3.17, 0.41, 45.96], [3.83, 3.05, 45.96], [5.31, 9.62, 45.64], [1.7, 4.36, 45.64], [5.31, 4.36, 45.64], [1.7, 9.62, 45.64], [3.84, 5.67, 45.32], [3.17, 8.3, 45.33], [0.23, 8.3, 45.32], [6.77, 5.67, 45.32], [3.5, 1.73, 43.89], [7.11, 1.72, 43.89], [3.51, 6.99, 43.89], [7.11, 6.99, 43.89], [5.31, 0.43, 43.89], [1.7, 3.02, 43.89], [1.7, 6.16, 43.89], [5.31, 7.81, 43.89], [1.71, 10.43, 43.89], [5.3, 3.53, 43.89], [3.17, 8.3, 42.45], [3.84, 5.67, 42.46], [6.77, 5.67, 42.46], [0.23, 8.3, 42.45], [1.7, 4.36, 42.14], [5.31, 9.62, 42.14], [1.7, 9.62, 42.14], [5.31, 4.36, 42.14], [0.24, 0.41, 41.82], [6.77, 3.04, 41.82], [3.84, 3.04, 41.82], [3.17, 0.41, 41.82], [7.11, 6.99, 40.39], [3.51, 6.98, 40.39], [7.11, 1.73, 40.39], [3.5, 1.73, 40.39], [1.7, 5.69, 40.39], [5.31, 8.28, 40.39], [5.31, 0.9, 40.38], [1.7, 2.55, 40.39], [5.31, 5.17, 40.39], [1.7, 8.79, 40.39], [6.78, 3.04, 38.95], [0.24, 0.41, 38.95], [3.17, 0.41, 38.95], [3.83, 3.05, 38.95], [5.31, 9.62, 38.63], [1.7, 4.36, 38.63], [5.31, 4.36, 38.63], [1.7, 9.62, 38.64], [3.84, 5.67, 38.32], [3.17, 8.3, 38.32], [0.23, 8.3, 38.32], [6.77, 5.67, 38.32], [3.44, 1.6, 36.94], [7.15, 1.63, 36.98], [3.53, 7.05, 36.96], [7.11, 7.04, 36.96], [5.31, 0.36, 36.78], [1.71, 2.97, 36.94], [1.7, 6.12, 36.9], [5.3, 7.69, 36.97], [1.71, 10.46, 36.83], [5.31, 3.5, 36.83], [3.14, 8.26, 35.48], [3.84, 5.63, 35.48], [6.74, 5.63, 35.48], [0.23, 8.28, 35.48], [1.69, 4.48, 35.33], [5.33, 9.79, 34.74], [1.71, 9.4, 34.87], [5.29, 4.47, 35.24], [0.27, 0.31, 34.54], [6.97, 3.02, 34.87], [3.68, 3.03, 34.85], [3.21, 0.3, 34.54], [7.08, 6.88, 33.52], [3.48, 6.88, 33.51], [7.12, 1.86, 33.51], [3.59, 1.87, 33.48], [1.66, 5.41, 33.41], [5.28, 8.09, 33.44], [5.36, 1.13, 33.3], [1.76, 2.12, 32.94], [5.28, 5.11, 33.38], [1.68, 8.39, 33.34], [6.82, 3.23, 32.07], [3.96, 3.17, 32.01], [1.86, 4.07, 31.63], [5.43, 4.32, 31.69], [3.48, 5.77, 31.34], [6.73, 5.86, 31.34]], "relaxed_positions_A": [[2.71, 0.47, 7.64], [0.91, 1.48, 8.91], [2.7, 8.92, 8.92], [0.9, 3.92, 9.4], [0.9, 9.25, 10.52], [2.7, 3.63, 10.97], [0.9, 6.89, 11.1], [2.71, 1.26, 11.7], [2.7, 6.58, 12.69], [0.91, 1.61, 13.29], [2.7, 8.92, 13.4], [0.9, 3.96, 13.95], [0.9, 9.22, 14.99], [2.7, 3.66, 15.54], [0.9, 6.85, 15.6], [2.7, 1.3, 16.15], [2.7, 6.56, 17.2], [0.9, 1.59, 17.75], [2.7, 8.92, 17.81], [0.9, 3.96, 18.36], [0.9, 9.22, 19.4], [2.7, 3.66, 19.95], [0.9, 6.85, 20.01], [2.7, 1.3, 20.56], [2.7, 6.56, 21.61], [0.9, 1.59, 22.16], [2.7, 8.92, 22.22], [0.9, 3.96, 22.77], [0.9, 9.22, 23.81], [2.68, 3.69, 24.39], [0.96, 6.84, 24.4], [2.62, 1.36, 25.09], [2.76, 6.49, 25.99], [0.76, 1.59, 26.67], [2.86, 8.9, 26.59], [0.61, 3.83, 27.7], [1.11, 9.27, 28.16], [2.39, 3.15, 29.09], [1.27, 6.76, 28.92], [3.19, 7.28, 30.38], [6.31, 0.47, 7.64], [4.51, 1.48, 8.91], [6.31, 8.92, 8.92], [4.5, 3.92, 9.4], [4.5, 9.25, 10.52], [6.3, 3.63, 10.97], [4.5, 6.89, 11.1], [6.31, 1.26, 11.7], [6.31, 6.58, 12.69], [4.51, 1.61, 13.29], [6.3, 8.92, 13.4], [4.5, 3.96, 13.95], [4.5, 9.22, 14.99], [6.3, 3.66, 15.54], [4.5, 6.85, 15.6], [6.3, 1.3, 16.15], [6.3, 6.56, 17.2], [4.5, 1.59, 17.75], [6.3, 8.92, 17.81], [4.5, 3.96, 18.36], [4.5, 9.22, 19.4], [6.3, 3.66, 19.95], [4.5, 6.85, 20.01], [6.3, 1.3, 20.56], [6.3, 6.56, 21.61], [4.5, 1.59, 22.16], [6.3, 8.92, 22.22], [4.5, 3.96, 22.77], [4.5, 9.22, 23.81], [6.29, 3.68, 24.37], [4.56, 6.84, 24.42], [6.22, 1.34, 25.04], [6.38, 6.49, 25.99], [4.42, 1.61, 26.66], [6.49, 8.9, 26.61], [4.23, 3.86, 27.67], [4.69, 9.3, 28.13], [5.91, 3.37, 29.26], [4.85, 6.87, 28.78], [6.67, 7.41, 30.32], [0.14, 0.29, 52.81], [3.27, 0.3, 52.82], [5.32, 9.38, 52.47], [1.71, 9.84, 52.47], [3.14, 8.31, 52.27], [0.28, 8.3, 52.28], [3.49, 1.6, 50.84], [7.13, 1.59, 50.85], [3.43, 7.19, 50.81], [7.2, 7.18, 50.82], [5.31, 0.17, 50.82], [1.71, 2.82, 50.87], [1.72, 6.32, 50.92], [5.31, 7.5, 51.14], [1.71, 10.42, 50.77], [5.31, 3.14, 50.97], [3.27, 8.3, 49.38], [3.86, 5.55, 49.67], [6.77, 5.54, 49.7], [0.15, 8.29, 49.39], [1.71, 4.5, 49.52], [5.31, 9.72, 48.9], [1.71, 9.7, 48.94], [5.32, 4.19, 49.46], [0.25, 0.36, 48.76], [6.75, 2.98, 48.79], [3.88, 2.97, 48.79], [3.17, 0.36, 48.76], [7.06, 6.83, 47.35], [3.61, 6.78, 47.38], [7.14, 1.79, 47.35], [3.52, 1.78, 47.35], [1.71, 5.59, 47.47], [5.32, 8.19, 47.32], [5.31, 0.84, 47.33], [1.71, 2.42, 47.29], [5.33, 5.18, 47.4], [1.69, 8.75, 47.38], [6.78, 3.02, 45.93], [0.25, 0.39, 45.93], [3.18, 0.39, 45.93], [3.84, 3.03, 45.93], [5.31, 9.6, 45.62], [1.71, 4.34, 45.61], [5.31, 4.34, 45.61], [1.71, 9.6, 45.62], [3.85, 5.65, 45.3], [3.18, 8.28, 45.3], [0.24, 8.28, 45.3], [6.78, 5.65, 45.3], [3.51, 1.71, 43.86], [7.12, 1.7, 43.86], [3.51, 6.97, 43.86], [7.12, 6.97, 43.86], [5.31, 0.41, 43.86], [1.71, 3.0, 43.86], [1.71, 6.14, 43.86], [5.31, 7.79, 43.86], [1.71, 10.41, 43.86], [5.31, 3.52, 43.86], [3.18, 8.28, 42.43], [3.85, 5.65, 42.43], [6.78, 5.65, 42.43], [0.24, 8.28, 42.43], [1.71, 4.34, 42.11], [5.31, 9.6, 42.11], [1.71, 9.6, 42.11], [5.32, 4.34, 42.11], [0.24, 0.39, 41.79], [6.78, 3.02, 41.8], [3.84, 3.02, 41.79], [3.18, 0.39, 41.79], [7.12, 6.97, 40.36], [3.51, 6.96, 40.36], [7.12, 1.71, 40.36], [3.51, 1.71, 40.36], [1.71, 5.67, 40.36], [5.32, 8.26, 40.36], [5.31, 0.88, 40.36], [1.71, 2.53, 40.36], [5.32, 5.15, 40.36], [1.71, 8.77, 40.36], [6.78, 3.02, 38.92], [0.25, 0.39, 38.92], [3.18, 0.39, 38.92], [3.84, 3.03, 38.92], [5.31, 9.6, 38.61], [1.71, 4.34, 38.61], [5.31, 4.34, 38.6], [1.71, 9.6, 38.61], [3.85, 5.65, 38.29], [3.18, 8.28, 38.29], [0.24, 8.28, 38.29], [6.78, 5.65, 38.29], [3.42, 1.52, 36.85], [7.14, 1.63, 36.92], [3.52, 7.03, 36.91], [7.1, 7.03, 36.9], [5.32, 0.34, 36.78], [1.72, 2.94, 36.91], [1.71, 6.1, 36.88], [5.31, 7.67, 36.96], [1.71, 10.43, 36.84], [5.34, 3.53, 36.83], [3.14, 8.24, 35.47], [3.85, 5.64, 35.45], [6.76, 5.64, 35.45], [0.24, 8.27, 35.47], [1.7, 4.46, 35.29], [5.35, 9.78, 34.73], [1.72, 9.41, 34.84], [5.29, 4.47, 35.19], [0.28, 0.32, 34.58], [6.97, 3.02, 34.87], [3.71, 3.02, 34.86], [3.22, 0.31, 34.6], [7.07, 6.86, 33.47], [3.49, 6.86, 33.44], [7.13, 1.87, 33.49], [3.62, 1.89, 33.46], [1.67, 5.42, 33.39], [5.28, 8.07, 33.46], [5.38, 1.11, 33.32], [1.77, 2.13, 32.99], [5.29, 5.08, 33.38], [1.69, 8.39, 33.33], [6.85, 3.23, 32.1], [3.98, 3.14, 32.04], [1.91, 4.04, 31.6], [5.46, 4.31, 31.61], [3.52, 5.69, 31.34], [6.69, 5.85, 31.35]], "largest_force_eV_per_A": 0.028}, "notes_on_the_results": {"warnings": ["In the slab of Y₂Ti₂O₇, the elements' potentials have shifted from the bulk's by amounts that differ by 0.29 eV, and their mean places its edges.", "Y₂Ti₂O₇'s bare levels, and so the dipole, are those of its partly filled plane, and may be far from a real surface's. So may the line-up, where the crystals hardly bond."]}, "run_times": ["structure search with the learned potential PET-MAD and D3 (212 atoms): 553 s on 16 vCPUs (Intel Xeon).", "r²SCAN+rVV10 potentials and edges of a bulk crystal in our DFT code, 2 runs (8 to 22 atoms): 6 to 8 s each on 16 vCPUs (AMD EPYC, Intel Xeon).", "HSE06 band edges of a bulk crystal in our DFT code (8 atoms): 6 s on 16 vCPUs (AMD EPYC).", "HSE06 band edges of a bulk crystal in our DFT code (22 atoms): 8 s on 60 vCPUs (AMD EPYC).", "r²SCAN+rVV10 relaxation of a slab in our DFT code, 3 runs (80 to 212 atoms): 63 to 755 s each on 16 vCPUs (AMD EPYC).", "r²SCAN+rVV10 single point of a slab in our DFT code, 3 runs (80 to 212 atoms): 48 to 394 s each on 16 vCPUs (AMD EPYC, Intel Xeon)."]}